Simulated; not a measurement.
{"series": "Adsorption of the hydrides of Si, P, S and Cl on α-cristobalite SiO₂(101) with 4.9 OCH₃ per nm², beyond DFT", "what_changes": "the element", "about": "These values are gathered from the members' own records, and the series may have further members that aren't given here. A pair of members is compared in the methods that have both. The methods disagree on it if two put it in opposite orders, each by more than any stated margin, and it's otherwise too close to tell if one is within that margin. Signs are counted likewise. A percentage is null where the mean size is within the margin. Agreement between methods doesn't show that they're right.", "quantities": [{"quantity": "adsorption energy, in eV", "methods_and_checks": ["Plane-wave PAW DFT, with one adsorbate in a periodic slab's cell. A learned potential proposed the poses, r²SCAN+rVV10 relaxed the best, and the other functionals took its lowest structure, which they relaxed again on metals and left as it was elsewhere, so another form may be lower in them. Each value is for the lowest structure found in which the adsorbate stays whole, counted from the clean slab and the free adsorbate, and is negative for binding. A member that reacted in every start, or in effect in its lowest structure, is missing. Reactions weren't searched for and no barrier was calculated, so a member with no remark on a lower product may be only metastable too. Members can also differ in their cell, as each one's coverage shows, and unlike surfaces in their slab's thickness and in how fully they're ended. The methods beyond DFT are single points on r²SCAN+rVV10's structures. The RPA takes the whole slab and PBEsol's orbitals, and rSE adds renormalised single excitations. A CCSD(T)-corrected value is RPA+rSE's on the slab, or failing that r²SCAN+rVV10's, plus CCSD(T)'s difference from it on a capped cluster."], "members": [{"member": "SiH4", "note": "0.6 per nm²; no bond to the surface; in r²SCAN+rVV10 its class is unchecked against measurements; in CCSD(T) its class is unchecked against measurements", "CCSD(T)-corrected": -0.24, "RPA+rSE": -0.25, "RPA": -0.12, "r²SCAN+rVV10": -0.25, "rev-vdW-DF2": -0.2, "RPBE-D3": -0.19, "HSE06-D3": -0.28, "ωB97M-V": -0.3}, {"member": "H2S", "note": "0.6 per nm²; no bond to the surface; in r²SCAN+rVV10 its class is unchecked against measurements; its own record has a doubt; in CCSD(T) its class is unchecked against measurements", "CCSD(T)-corrected": -0.29, "RPA+rSE": -0.29, "RPA": -0.2, "r²SCAN+rVV10": -0.31, "rev-vdW-DF2": -0.25, "RPBE-D3": -0.28, "HSE06-D3": -0.32, "ωB97M-V": -0.31}, {"member": "HCl", "note": "0.6 per nm²; hydrogen-bonded; in r²SCAN+rVV10 its class is unchecked against measurements; in CCSD(T) its class is unchecked against measurements", "CCSD(T)-corrected": -0.32, "RPA+rSE": -0.34, "RPA": -0.25, "r²SCAN+rVV10": -0.38, "rev-vdW-DF2": -0.34, "RPBE-D3": -0.34, "HSE06-D3": -0.36, "ωB97M-V": -0.32}], "agreement": {"margin": 0.05, "all methods": {"on_each_member's_sign": {"agree": 3, "disagree": 0}, "on_each_pair's_order": {"agree": 0, "disagree": 0, "too_close_to_tell": 3}}, "RPA+rSE against CCSD(T)-corrected": {"on_each_member's_sign": {"agree": 3, "disagree": 0}, "on_each_pair's_order": {"agree": 1, "disagree": 0, "too_close_to_tell": 2}, "mean_difference": -0.01, "mean_absolute_difference_as_percent_of_the_mean_size": 3.5, "mean_absolute_difference_in_changes_between_members_as_percent_of_their_mean_size": 25.0}, "RPA against CCSD(T)-corrected": {"on_each_member's_sign": {"agree": 3, "disagree": 0}, "on_each_pair's_order": {"agree": 1, "disagree": 0, "too_close_to_tell": 2}, "mean_difference": 0.0933, "mean_absolute_difference_as_percent_of_the_mean_size": 32.9, "mean_absolute_difference_in_changes_between_members_as_percent_of_their_mean_size": 62.5}, "r²SCAN+rVV10 against CCSD(T)-corrected": {"on_each_member's_sign": {"agree": 3, "disagree": 0}, "on_each_pair's_order": {"agree": 1, "disagree": 0, "too_close_to_tell": 2}, "mean_difference": -0.03, "mean_absolute_difference_as_percent_of_the_mean_size": 10.6, "mean_absolute_difference_in_changes_between_members_as_percent_of_their_mean_size": 62.5}, "rev-vdW-DF2 against CCSD(T)-corrected": {"on_each_member's_sign": {"agree": 3, "disagree": 0}, "on_each_pair's_order": {"agree": 1, "disagree": 0, "too_close_to_tell": 2}, "mean_difference": 0.02, "mean_absolute_difference_as_percent_of_the_mean_size": 11.8, "mean_absolute_difference_in_changes_between_members_as_percent_of_their_mean_size": 75.0}, "RPBE-D3 against CCSD(T)-corrected": {"on_each_member's_sign": {"agree": 3, "disagree": 0}, "on_each_pair's_order": {"agree": 1, "disagree": 0, "too_close_to_tell": 2}, "mean_difference": 0.0133, "mean_absolute_difference_as_percent_of_the_mean_size": 9.4, "mean_absolute_difference_in_changes_between_members_as_percent_of_their_mean_size": 87.5}, "HSE06-D3 against CCSD(T)-corrected": {"on_each_member's_sign": {"agree": 3, "disagree": 0}, "on_each_pair's_order": {"agree": 1, "disagree": 0, "too_close_to_tell": 2}, "mean_difference": -0.0367, "mean_absolute_difference_as_percent_of_the_mean_size": 12.9, "mean_absolute_difference_in_changes_between_members_as_percent_of_their_mean_size": 12.5}, "ωB97M-V against CCSD(T)-corrected": {"on_each_member's_sign": {"agree": 3, "disagree": 0}, "on_each_pair's_order": {"agree": 0, "disagree": 0, "too_close_to_tell": 3}, "mean_difference": -0.0267, "mean_absolute_difference_as_percent_of_the_mean_size": 9.4, "mean_absolute_difference_in_changes_between_members_as_percent_of_their_mean_size": 75.0}}}]}